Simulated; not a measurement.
{"material": "Fm-3m PbSe(100) on Amm2 BaTiO₃(100)", "family": "junctions of semiconductors and insulators", "design": {"substrate": "BaTiO3 Amm2", "film": "PbSe", "fit": 1}, "method": "One abrupt interface between two stoichiometric slabs in vacuum, at 0 K, with the film strained to the substrate. Indices are on the axes of each space group's standard setting. Each crystal was relaxed beforehand in r²SCAN+rVV10 in VASP. The learned potential PET-MAD ranked its faces and endings, and with D3 chose the arrangement, and but for magnetic metals and some other magnets set the film's thinning and inner displacements and each slab's far face, which DFT holds as they are. r²SCAN+rVV10 in our DFT code (PAW, 480 eV, dipole correction) relaxed up to 6 Å on each side of the interface, and the same atoms of each slab alone, for up to three pairs of endings. The values are those of the pair with the highest work of separation less the cost of its two cuts, which is the potential's less what the bare slabs gain in DFT. Band edges are those of the unstrained bulk crystals in HSE06, plus any spin–orbit shift, lined up by the atoms' potentials in each slab's middle, and followed to the interface along any field there. The spin–orbit shifts of PbSe are HSE06's own, on that build. They're how far the whole zone's edges move, against the mean potential, when the coupling is turned on. The spin–orbit shifts of BaTiO₃ are from r²SCAN in VASP.", "check_against_measurements": {"summary": "The valence offsets were compared with published measurements on 103 pairs, whatever face was measured, and the conduction offsets on 40, many of them derived from measured gaps. They were 0.91 and 0.93 eV off (root mean square). Half of the valence offsets were within 0.38 eV, but 19 missed by over 1 eV, and the worst by 3.9 eV. Sorted afterwards, those with a face that is said to be made neutral by a partly filled plane, or with a warning of a field, did no better than predicting no change, and those with a gap of over 6 eV were about 1.2 eV off. The work and the dipole are unchecked. About a fifth of the library was added after this comparison: most of its magnets, ordered alloys and semimetals, every crystal of over 24 atoms, and those with Pr, Nd or a noble gas.", "properties": {"valence offset": {"bar": "missed, with a mean error in a change of 0.92 eV, against a bar of 0.35 and 1.76 for predicting no change", "least_change_taken_as_resolved": "0.95 eV"}, "conduction offset": {"bar": "missed, with a mean error in a change of 0.70 eV, against a bar of 0.35 and 1.42 for predicting no change", "least_change_taken_as_resolved": "0.95 eV"}}}, "known_limit": "Our DFT code often warns that a k-mesh, which is shifted off Γ, lacks the crystal's symmetry. For 107 bulk crystals with that warning, the HSE06 gaps were within 0.1 eV of VASP's. Its effect on the slabs is untested.", "warnings": ["Nothing tests how far the two crystals would react in time, or whether this interface could be grown. Other faces, endings or oxygen contents can give very different values."], "caution": "Some of these results are doubtful; see the notes after them.", "substrate": {"formula": "BaTiO3", "space_group": "Amm2", "lattice_lengths_A": [3.972, 5.668, 5.683], "face": "(100)", "cells_in_the_ending": 1, "outer_planes_before_relaxing": "TiO₂, BaO at 2.0 Å", "on_the_relaxed_bare_face": "each element's outermost atom lies at a depth of 0.0 Å for O, 0.1 Å for Ti and 1.9 Å for Ba", "hse06_gap_eV": 3.52, "r2scan_rvv10_gap_without_spin_orbit_coupling_eV": 2.44, "spin_orbit_coupling_included": true, "bare_ionisation_energy_eV": 7.52, "bare_electron_affinity_eV": 4.0}, "film": {"formula": "PbSe", "space_group": "Fm-3m", "lattice_lengths_A": [6.145, 6.145, 6.145], "face": "(100)", "cells_in_the_ending": 1, "outer_planes_before_relaxing": "PbSe, PbSe at 3.1 Å", "on_the_relaxed_bare_face": "each element's outermost atom lies at a depth of 0.0 Å for Se and 0.0 Å for Pb", "note": "The lattice lengths are the unstrained crystal's, and the bare levels the strained film's.", "hse06_gap_eV": 0.15, "r2scan_rvv10_gap_without_spin_orbit_coupling_eV": 0.57, "spin_orbit_coupling_included": true, "bare_ionisation_energy_eV": 4.63, "bare_electron_affinity_eV": 4.48}, "fit": "4 cells of PbSe(100) on 5 of BaTiO₃(100), with [01-1] along [031], in 80.5 Å² and 189 atoms; the film is strained by +3.4% and +3.1% in the plane and −0.8% along its normal", "values": {"valence_offset_eV": 2.77, "conduction_offset_eV": -0.59, "work_of_separation_J_per_m2": 0.6, "shortest_distance_across_A": 2.56, "interface_dipole_eV": -0.12, "alignment": "straddling (type I), with the lower conduction edge in PbSe and the higher valence edge in PbSe"}, "standard_errors": {}, "definitions": {"valence_offset_eV": "The film's valence edge less the substrate's.", "conduction_offset_eV": "The film's conduction edge less the substrate's.", "work_of_separation_J_per_m2": "The energy to part the interface into two relaxed slabs, with the film still strained.", "shortest_distance_across_A": "The shortest distance between an atom of the substrate and one of the film.", "interface_dipole_eV": "How far joining raises the film's levels against the substrate's, from where a common vacuum level puts them."}, "search": ["the learned potential PET-MAD, with D3's dispersion, relaxed 32 placings of 2 pairs of endings, and has a work of separation of 0.65 J/m² for this one", "BaTiO₃ ends, before relaxing and in one cell of its face, in TiO₂, BaO at 2.0 Å", "PbSe ends, before relaxing and in one cell of its face, in PbSe, PbSe at 3.1 Å"], "other_endings": ["in the same DFT with BaTiO₃ ending in BaO, TiO₂ at 2.0 Å, which ranks 0.09 J/m² behind: valence offset +1.22 eV, conduction offset −2.14 eV, dipole +1.94 eV and work of separation 0.52 J/m², with a bare ionisation energy of 3.91 eV for BaTiO₃ and Pb–O nearest across (its joined cell's furthest atom, of Pb, moved 0.58 Å; less sure, for the start of a reaction or of mixing)"], "bonding": "shortest distance across 2.56 Å (Pb–O, the film's atom first); contacts within 1.17 times their covalent radii and 0.7 Å of both atoms' shortest: Se–Ti 2.5 per nm² at 2.76–2.78 Å, Pb–Ti 2.5 per nm² at 3.17–3.39 Å", "structure": {"cell_A": [[-8.016, 4.013, 0.0], [-4.035, -8.027, 0.0], [0.0, 0.0, 56.0]], "symbols": "Ba O Ti O O Ba O Ti O O Ba O Ti O O Ba O Ti O O Ba O Ti O O Ba O Ti O O Ba O Ti O O Ba O Ti O O Ba O Ti O O Ba O Ti O O Ba O Ti O O Ba O Ti O O Ba O Ti O O Ba O Ti O O Ba O Ti O O Ba O Ti O O Ba O Ti O O Ba O Ti O O Ba O Ti O O Ba O Ti O O Ba O Ti O O Ba O Ti O O Ba O Ti O O Ba O Ti O O Ba O Ti O O Pb Se Pb Se Pb Se Pb Se Pb Se Pb Se Pb Se Pb Se Pb Se Pb Se Pb Se Pb Se Pb Se Pb Se Pb Se Pb Se Pb Se Pb Se Pb Se Pb Se Pb Se Pb Se Pb Se Pb Se Pb Se Pb Se Pb Se Pb Se Pb Se Pb Se Pb Se Pb Se", "substrate_atoms": 125, "positions_from_the_learned_potential_A": [[-8.03, -4.02, 7.08], [-5.97, -1.95, 7.04], [-6.05, -2.04, 8.93], [-5.99, -3.95, 8.94], [-7.97, -1.97, 8.94], [-8.03, -4.01, 10.98], [-5.97, -1.95, 10.97], [-6.07, -2.05, 12.94], [-5.98, -3.93, 12.94], [-7.95, -1.96, 12.94], [-8.03, -4.01, 14.93], [-5.97, -1.95, 14.93], [-6.07, -2.05, 16.91], [-5.98, -3.93, 16.91], [-7.95, -1.96, 16.91], [-8.03, -4.01, 18.9], [-5.97, -1.95, 18.9], [-6.08, -2.06, 20.83], [-5.96, -3.92, 20.89], [-7.94, -1.96, 20.87], [-8.0, -4.03, 22.9], [-6.0, -1.91, 22.82], [-6.02, -2.04, 24.65], [-5.92, -3.86, 24.77], [-7.89, -1.94, 24.89], [-8.02, -0.0, 7.08], [-5.96, 2.06, 7.04], [-6.04, 1.97, 8.93], [-5.98, 0.07, 8.94], [-7.96, 2.05, 8.94], [-8.02, 0.0, 10.98], [-5.96, 2.06, 10.97], [-6.06, 1.97, 12.94], [-5.97, 0.08, 12.94], [-7.94, 2.06, 12.94], [-8.02, 0.01, 14.93], [-5.96, 2.06, 14.93], [-6.06, 1.97, 16.91], [-5.97, 0.08, 16.91], [-7.94, 2.06, 16.91], [-8.02, 0.01, 18.9], [-5.96, 2.06, 18.9], [-6.09, 1.95, 20.84], [-5.97, 0.1, 20.87], [-7.93, 2.06, 20.89], [-8.08, -0.0, 22.96], [-5.94, 2.04, 22.84], [-6.16, 1.93, 24.7], [-5.96, 0.12, 24.84], [-7.92, 2.13, 24.77], [-4.02, -4.02, 7.08], [-1.96, -1.95, 7.04], [-2.04, -2.04, 8.93], [-9.99, 0.07, 8.94], [-3.95, -1.97, 8.94], [-4.02, -4.01, 10.98], [-1.96, -1.95, 10.97], [-2.05, -2.05, 12.94], [-9.98, 0.08, 12.94], [-3.94, -1.96, 12.94], [-4.02, -4.01, 14.93], [-1.96, -1.95, 14.93], [-2.05, -2.05, 16.91], [-9.98, 0.08, 16.91], [-3.94, -1.96, 16.91], [-4.02, -4.01, 18.9], [-1.96, -1.95, 18.9], [-2.08, -2.05, 20.84], [-9.97, 0.11, 20.9], [-3.92, -1.94, 20.88], [-3.95, -4.05, 22.97], [-1.97, -1.91, 22.89], [-2.14, -1.9, 24.74], [-1.99, -3.68, 25.1], [-3.98, -1.85, 24.73], [-4.01, -0.0, 7.08], [-5.98, -5.96, 7.04], [-6.06, -6.05, 8.93], [-1.97, 0.07, 8.94], [-7.98, -5.98, 8.94], [-4.01, 0.0, 10.98], [-5.98, -5.96, 10.97], [-6.08, -6.06, 12.94], [-1.96, 0.08, 12.94], [-7.96, -5.97, 12.94], [-4.01, 0.01, 14.93], [-5.98, -5.97, 14.93], [-6.08, -6.06, 16.91], [-1.96, 0.08, 16.91], [-7.96, -5.97, 16.91], [-4.01, 0.01, 18.9], [-5.98, -5.97, 18.9], [-6.07, -6.06, 20.85], [-1.94, 0.11, 20.89], [-7.92, -5.96, 20.89], [-4.01, 0.07, 22.88], [-5.95, -5.98, 22.94], [-6.09, -6.0, 24.85], [-1.86, 0.14, 25.0], [-7.88, -5.96, 24.94], [-8.01, 4.01, 7.08], [-9.98, -1.95, 7.04], [-10.07, -2.04, 8.93], [-10.0, -3.95, 8.94], [-3.96, -5.98, 8.94], [-12.04, -4.01, 10.98], [-9.98, -1.95, 10.97], [-10.08, -2.05, 12.94], [-10.0, -3.93, 12.94], [-3.95, -5.97, 12.94], [-12.05, -4.01, 14.93], [-9.98, -1.95, 14.93], [-10.08, -2.05, 16.91], [-10.0, -3.93, 16.91], [-3.95, -5.97, 16.91], [-12.05, -4.01, 18.9], [-9.98, -1.95, 18.9], [-10.07, -2.07, 20.87], [-9.99, -3.92, 20.89], [-3.92, -5.96, 20.9], [-4.03, -7.98, 22.9], [-9.94, -1.96, 22.91], [-10.0, -2.26, 24.86], [-9.93, -4.04, 24.79], [-3.76, -5.98, 24.95], [-3.75, -0.89, 48.93], [-2.65, -4.18, 48.96], [-2.7, -4.05, 46.09], [-3.67, -1.11, 46.08], [-3.7, -1.03, 42.88], [-2.7, -4.04, 42.88], [-2.7, -4.04, 39.83], [-3.7, -1.03, 39.83], [-3.7, -1.03, 36.79], [-2.7, -4.04, 36.79], [-2.7, -4.04, 33.74], [-3.7, -1.03, 33.74], [-3.71, -1.02, 30.59], [-2.78, -4.09, 30.7], [-2.61, -3.96, 27.5], [-3.48, -0.95, 27.74], [-7.76, 1.12, 48.93], [-6.66, -2.17, 48.96], [-6.71, -2.05, 46.09], [-7.68, 0.89, 46.08], [-7.7, 0.98, 42.88], [-6.71, -2.03, 42.88], [-6.71, -2.03, 39.83], [-7.7, 0.98, 39.83], [-7.7, 0.98, 36.79], [-6.71, -2.03, 36.79], [-6.71, -2.03, 33.74], [-7.7, 0.98, 33.74], [-7.62, 1.06, 30.6], [-6.61, -2.05, 30.58], [-7.0, -1.82, 27.7], [-7.79, 0.9, 27.78], [-5.77, -4.9, 48.93], [-0.64, -0.16, 48.96], [-0.68, -0.04, 46.09], [-5.69, -5.13, 46.08], [-5.71, -5.04, 42.88], [-0.68, -0.02, 42.88], [-0.68, -0.02, 39.83], [-5.71, -5.04, 39.83], [-5.71, -5.04, 36.79], [-0.68, -0.02, 36.79], [-0.68, -0.02, 33.74], [-5.71, -5.04, 33.74], [-5.64, -5.03, 30.63], [-0.56, -0.01, 30.6], [-0.68, 0.01, 27.5], [-5.75, -5.32, 27.57], [-9.77, -2.89, 48.93], [-4.65, 1.84, 48.96], [-4.69, 1.97, 46.09], [-9.7, -3.12, 46.08], [-9.72, -3.03, 42.88], [-4.69, 1.98, 42.88], [-4.69, 1.98, 39.83], [-9.72, -3.03, 39.83], [-9.72, -3.03, 36.79], [-4.69, 1.98, 36.79], [-4.69, 1.98, 33.74], [-9.72, -3.03, 33.74], [-9.82, -2.94, 30.63], [-4.71, 1.92, 30.61], [-4.41, 1.78, 27.63], [-9.67, -2.74, 27.65]], "relaxed_positions_A": [[-8.03, -4.02, 7.08], [-5.97, -1.95, 7.04], [-6.05, -2.04, 8.93], [-5.99, -3.95, 8.94], [-7.97, -1.97, 8.94], [-8.03, -4.01, 10.98], [-5.97, -1.95, 10.97], [-6.07, -2.05, 12.94], [-5.98, -3.93, 12.94], [-7.95, -1.96, 12.94], [-8.03, -4.01, 14.93], [-5.97, -1.95, 14.93], [-6.07, -2.05, 16.91], [-5.98, -3.93, 16.91], [-7.95, -1.96, 16.91], [-8.03, -4.01, 18.9], [-5.97, -1.95, 18.9], [-6.09, -2.06, 20.85], [-5.96, -3.92, 20.89], [-7.94, -1.96, 20.87], [-8.0, -4.03, 22.91], [-6.0, -1.91, 22.82], [-6.03, -2.05, 24.67], [-5.93, -3.86, 24.75], [-7.9, -1.94, 24.86], [-8.02, -0.0, 7.08], [-5.96, 2.06, 7.04], [-6.04, 1.97, 8.93], [-5.98, 0.07, 8.94], [-7.96, 2.05, 8.94], [-8.02, 0.0, 10.98], [-5.96, 2.06, 10.97], [-6.06, 1.97, 12.94], [-5.97, 0.08, 12.94], [-7.94, 2.06, 12.94], [-8.02, 0.01, 14.93], [-5.96, 2.06, 14.93], [-6.06, 1.97, 16.91], [-5.97, 0.08, 16.91], [-7.94, 2.06, 16.91], [-8.02, 0.01, 18.9], [-5.96, 2.06, 18.9], [-6.09, 1.95, 20.86], [-5.97, 0.1, 20.86], [-7.94, 2.06, 20.89], [-8.09, -0.0, 22.97], [-5.95, 2.03, 22.85], [-6.16, 1.93, 24.71], [-5.97, 0.11, 24.84], [-7.93, 2.12, 24.77], [-4.02, -4.02, 7.08], [-1.96, -1.95, 7.04], [-2.04, -2.04, 8.93], [-9.99, 0.07, 8.94], [-3.95, -1.97, 8.94], [-4.02, -4.01, 10.98], [-1.96, -1.95, 10.97], [-2.05, -2.05, 12.94], [-9.98, 0.08, 12.94], [-3.94, -1.96, 12.94], [-4.02, -4.01, 14.93], [-1.96, -1.95, 14.93], [-2.05, -2.05, 16.91], [-9.98, 0.08, 16.91], [-3.94, -1.96, 16.91], [-4.02, -4.01, 18.9], [-1.96, -1.95, 18.9], [-2.08, -2.06, 20.86], [-9.98, 0.11, 20.9], [-3.92, -1.94, 20.88], [-3.96, -4.06, 22.98], [-1.97, -1.92, 22.89], [-2.15, -1.93, 24.75], [-1.99, -3.7, 25.08], [-3.98, -1.87, 24.72], [-4.01, -0.0, 7.08], [-5.98, -5.96, 7.04], [-6.06, -6.05, 8.93], [-1.97, 0.07, 8.94], [-7.98, -5.98, 8.94], [-4.01, 0.0, 10.98], [-5.98, -5.96, 10.97], [-6.08, -6.06, 12.94], [-1.96, 0.08, 12.94], [-7.96, -5.97, 12.94], [-4.01, 0.01, 14.93], [-5.98, -5.97, 14.93], [-6.08, -6.06, 16.91], [-1.96, 0.08, 16.91], [-7.96, -5.97, 16.91], [-4.01, 0.01, 18.9], [-5.98, -5.97, 18.9], [-6.08, -6.07, 20.88], [-1.95, 0.1, 20.89], [-7.93, -5.96, 20.89], [-4.01, 0.06, 22.9], [-5.95, -5.97, 22.91], [-6.1, -6.01, 24.87], [-1.87, 0.15, 24.98], [-7.89, -5.97, 24.93], [-8.01, 4.01, 7.08], [-9.98, -1.95, 7.04], [-10.07, -2.04, 8.93], [-10.0, -3.95, 8.94], [-3.96, -5.98, 8.94], [-12.04, -4.01, 10.98], [-9.98, -1.95, 10.97], [-10.08, -2.05, 12.94], [-10.0, -3.93, 12.94], [-3.95, -5.97, 12.94], [-12.05, -4.01, 14.93], [-9.98, -1.95, 14.93], [-10.08, -2.05, 16.91], [-10.0, -3.93, 16.91], [-3.95, -5.97, 16.91], [-12.05, -4.01, 18.9], [-9.98, -1.95, 18.9], [-10.08, -2.07, 20.9], [-9.99, -3.93, 20.89], [-3.93, -5.96, 20.89], [-4.04, -7.98, 22.92], [-9.94, -1.97, 22.89], [-10.0, -2.26, 24.89], [-9.95, -4.04, 24.77], [-3.76, -5.99, 24.93], [-3.74, -0.88, 48.89], [-2.64, -4.17, 48.93], [-2.69, -4.05, 46.05], [-3.66, -1.11, 46.04], [-3.68, -1.02, 42.85], [-2.69, -4.03, 42.85], [-2.69, -4.03, 39.8], [-3.68, -1.02, 39.8], [-3.68, -1.02, 36.75], [-2.69, -4.03, 36.75], [-2.69, -4.03, 33.7], [-3.68, -1.02, 33.7], [-3.68, -1.03, 30.6], [-2.76, -4.07, 30.66], [-2.63, -3.98, 27.54], [-3.47, -0.96, 27.72], [-7.74, 1.13, 48.89], [-6.65, -2.16, 48.93], [-6.69, -2.04, 46.05], [-7.67, 0.9, 46.04], [-7.69, 0.99, 42.85], [-6.7, -2.02, 42.85], [-6.7, -2.02, 39.8], [-7.69, 0.99, 39.8], [-7.69, 0.99, 36.75], [-6.7, -2.02, 36.75], [-6.7, -2.02, 33.7], [-7.69, 0.99, 33.7], [-7.65, 1.07, 30.61], [-6.64, -2.06, 30.54], [-6.99, -1.8, 27.68], [-7.82, 0.9, 27.76], [-5.75, -4.89, 48.89], [-0.63, -0.16, 48.93], [-0.67, -0.03, 46.05], [-5.68, -5.12, 46.04], [-5.7, -5.03, 42.85], [-0.67, -0.02, 42.85], [-0.67, -0.02, 39.8], [-5.7, -5.03, 39.8], [-5.7, -5.03, 36.75], [-0.67, -0.02, 36.75], [-0.67, -0.02, 33.7], [-5.7, -5.03, 33.7], [-5.66, -5.02, 30.65], [-0.58, -0.01, 30.58], [-0.69, 0.01, 27.52], [-5.79, -5.33, 27.53], [-9.76, -2.89, 48.89], [-4.63, 1.85, 48.93], [-4.68, 1.97, 46.05], [-9.69, -3.11, 46.04], [-9.71, -3.03, 42.85], [-4.68, 1.99, 42.85], [-4.68, 1.99, 39.8], [-9.71, -3.03, 39.8], [-9.71, -3.03, 36.75], [-4.68, 1.99, 36.75], [-4.68, 1.99, 33.7], [-9.71, -3.03, 33.7], [-9.79, -2.96, 30.65], [-4.69, 1.96, 30.57], [-4.44, 1.76, 27.63], [-9.67, -2.74, 27.61]], "largest_force_eV_per_A": 0.04}, "notes_on_the_results": {"warnings": ["Spin–orbit coupling may close or invert PbSe's gap, so its edges may be out by a few tenths of an eV.", "The comparison with measurements had no search of the whole zone, and took every spin–orbit shift from r²SCAN, so it doesn't test how the edges of PbSe are found here."]}, "run_times": ["structure search with the learned potential PET-MAD and D3 (189 atoms): 307 s on 16 vCPUs (Intel Xeon).", "r²SCAN+rVV10 potentials and edges of a bulk crystal in our DFT code, 2 runs (2 to 5 atoms): 4 to 17 s each on 16 vCPUs (AMD EPYC, Intel Xeon).", "HSE06 band edges of a bulk crystal in our DFT code, 2 runs (2 to 5 atoms): 6 to 19 s each on 16 vCPUs (AMD EPYC, Intel Xeon).", "r²SCAN+rVV10 relaxation of a slab in our DFT code, 5 runs (64 to 189 atoms): 79 to 1,050 s each on 16 vCPUs (AMD EPYC).", "r²SCAN+rVV10 single point of a slab in our DFT code, 2 runs (189 atoms): 359 to 712 s each on 60 vCPUs (AMD EPYC, Intel Xeon).", "r²SCAN+rVV10 single point of a slab in our DFT code, 3 runs (64 to 125 atoms): 114 to 203 s each on 16 vCPUs (AMD EPYC).", "HSE06 band edges of BaTiO₃, at listed points and over the zone, in our DFT code (5 atoms): 12 s on 16 vCPUs (Intel Xeon).", "HSE06 band edges of PbSe, at listed points and over the zone, in our DFT code (2 atoms): 9 s on 16 vCPUs (Intel Xeon).", "HSE06 band edges of PbSe over the zone, without and with spin–orbit coupling, each started from r²SCAN, in our DFT code (2 atoms): 41 s on 16 vCPUs (Intel Xeon)."]}